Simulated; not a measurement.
{"material": "P6₃/mmc Pr(0001) on R3m MoS₂(0001)", "family": "metals on semiconductors and insulators", "design": {"substrate": "MoS2 R3m", "film": "Pr", "fit": 1}, "method": "One abrupt interface between two stoichiometric slabs in vacuum, at 0 K, with the film strained to the substrate. Indices are on the axes of each space group's standard setting. Each crystal was relaxed beforehand in r²SCAN+rVV10 in VASP. The learned potential PET-MAD ranked its faces and endings, and with D3 chose the arrangement, and but for magnetic metals and some other magnets set the film's thinning and inner displacements and each slab's far face, which DFT holds as they are. r²SCAN+rVV10 in our DFT code (PAW, 480 eV, dipole correction) relaxed up to 6 Å on each side of the interface, and the same atoms of each slab alone, for up to three pairs of endings. The values are those of the pair with the highest work of separation less the cost of its two cuts, which is the potential's less what the bare slabs gain in DFT. Band edges are those of the unstrained bulk crystals in HSE06, plus any spin–orbit shift from r²SCAN in VASP, lined up by the atoms' potentials in each slab's middle, and followed to the interface along any field there.", "check_against_measurements": {"summary": "The barriers were compared with published measurements on 249 pairs, whatever face was measured and with a pair's two barriers related by its measured gap, and were 0.45 eV off for electrons and 0.53 for holes (root mean square), with the largest misses on wide gaps. Their differences between two substrates under one metal beat predicting none, though for electrons only narrowly without the gaps of over 5 eV, but those between two metals on one substrate didn't: they were 0.44 eV off against 0.38, though 70% of those measured at 0.2 eV or more had the right sign. The works were compared with those of 62 pairs, mostly from liquid drops on ceramics or glass and then raised by 28% (the median by which the solid metals' calculated surface energies exceed their liquids' measured surface tensions), and were 0.76 J/m² too high on average, most of all on nitrides, SiC and diamond, and their differences were worse than predicting none (1.04 against 0.54 J/m²). The dipole is unchecked. Where two metals' barriers were calculated to differ by 0.65 eV or more, the measured difference was typically a third of that, so a ranking of metals is the calculation's, and may not hold in real contacts. The 25 electron barriers that were calculated at 0.6 eV or less, with 1.5 eV or more for holes, were 0.5 eV too low on average. About a fifth of the library was added after this comparison: most of its magnets, ordered alloys and semimetals, every crystal of over 24 atoms, and those with Pr, Nd or a noble gas. Eleven electron barriers with those metals, seven of them Cr's, were then 0.77 eV off, or 0.43 without Cr on BN, which was 2.2 eV too low. Three more were stopped unfinished.", "properties": {"electron barrier": {"bar": "missed, with an error in a change of substrate of 0.63 eV, against a bar of 0.40 and 1.31 for predicting no change", "least_change_taken_as_resolved": "0.65 eV"}, "hole barrier": {"bar": "missed, with an error in a change of substrate of 0.80 eV, against a bar of 0.40 and 1.71 for predicting no change", "least_change_taken_as_resolved": "0.8 eV"}}, "failed": {"a barrier's change between two metals on one substrate": "an error of 0.44 eV, against a bar of 0.40 and 0.38 for predicting no change", "work of separation": "an error in a change of 1.04 J/m², against a bar of 0.45 and 0.54 for predicting no change"}}, "known_limit": "Against measurements of liquid metals on crystals with a gap, this method's works of separation did worse than predicting no change. They are those of ideal, clean faces, and can be many times the measured ones, above all on diamond, SiC and nitrides. Our DFT code often warns that a k-mesh, which is shifted off Γ, lacks the crystal's symmetry. For 107 bulk crystals with that warning, the HSE06 gaps were within 0.1 eV of VASP's. Its effect on the slabs is untested.", "warnings": ["The 4f electrons of Pr are held in the core, as for a trivalent atom, by pslibrary's PAW files with an added f projector that was set by agreement with VASP.", "Nothing tests how far the two crystals would react in time, or whether this interface could be grown. Other faces, endings or oxygen contents can give very different values."], "caution": "Some of these results are doubtful; see the notes after them.", "substrate": {"formula": "MoS2", "space_group": "R3m", "lattice_lengths_A": [3.178, 3.178, 18.608], "face": "(0001)", "cells_in_the_ending": 1, "outer_planes_before_relaxing": "S, Mo at 1.6 Å", "on_the_relaxed_bare_face": "each element's outermost atom lies at a depth of 0.0 Å for S and 1.6 Å for Mo", "hse06_gap_eV": 1.41, "r2scan_rvv10_gap_without_spin_orbit_coupling_eV": 1.02, "spin_orbit_coupling_included": true, "bare_ionisation_energy_eV": 5.74, "bare_electron_affinity_eV": 4.33}, "film": {"formula": "Pr", "space_group": "P6_3/mmc", "lattice_lengths_A": [3.727, 3.727, 11.948], "face": "(0001)", "cells_in_the_ending": 1, "outer_planes_before_relaxing": "Pr, Pr at 3.0 Å", "note": "The lattice lengths are the unstrained crystal's, and the bare levels the strained film's.", "bare_work_function_eV": 3.37}, "fit": "3 cells of Pr(0001) on 4 of MoS₂(0001), with [01-10] along [1-210], in 35.0 Å² and 60 atoms; the film is strained by −1.6% and −1.6% in the plane and +2.1% along its normal", "values": {"electron_barrier_eV": 0.51, "hole_barrier_eV": 0.9, "work_of_separation_J_per_m2": 1.48, "shortest_distance_across_A": 2.83, "interface_dipole_eV": -1.46}, "standard_errors": {}, "definitions": {"electron_barrier_eV": "The substrate's conduction edge less the Fermi level.", "hole_barrier_eV": "The Fermi level less the substrate's valence edge.", "work_of_separation_J_per_m2": "The energy to part the interface into two relaxed slabs, with the film still strained.", "shortest_distance_across_A": "The shortest distance between an atom of the substrate and one of the film.", "interface_dipole_eV": "How far joining raises the film's levels against the substrate's, from where a common vacuum level puts them."}, "search": ["the learned potential PET-MAD, with D3's dispersion, relaxed 32 placings, and has a work of separation of 1.61 J/m² for this one", "MoS₂ ends, before relaxing and in one cell of its face, in S, Mo at 1.6 Å", "Pr ends, before relaxing and in one cell of its face, in Pr, Pr at 3.0 Å", "the potential has no spin, and was given La in place of Pr"], "other_endings": [], "bonding": "shortest distance across 2.83 Å (Pr–S, the film's atom first); contacts within 1.17 times their covalent radii and 0.7 Å of both atoms' shortest: Pr–S 20.0 per nm² at 2.83–3.13 Å", "structure": {"cell_A": [[6.355, 0.0, 0.0], [-3.178, 5.504, 0.0], [0.0, 0.0, 46.08]], "symbols": "S Mo S S Mo S S Mo S S Mo S S Mo S S Mo S S Mo S S Mo S S Mo S S Mo S S Mo S S Mo S S Mo S S Mo S S Mo S S Mo S Pr Pr Pr Pr Pr Pr Pr Pr Pr Pr Pr Pr", "substrate_atoms": 48, "positions_from_the_learned_potential_A": [[1.59, 0.93, 6.62], [1.59, 2.76, 8.17], [1.59, 0.93, 9.73], [-0.0, 0.0, 12.76], [-0.0, 1.83, 14.32], [0.0, 0.0, 15.87], [-0.0, 1.83, 18.96], [1.59, 0.92, 20.52], [0.0, 1.83, 22.07], [1.6, 0.91, 25.05], [1.6, 2.74, 26.62], [1.6, 0.91, 28.17], [-0.0, 3.68, 6.62], [3.18, 0.01, 8.17], [-0.0, 3.68, 9.73], [4.77, 2.75, 12.76], [-1.59, 4.59, 14.32], [-1.59, 2.75, 15.87], [-1.59, 4.59, 18.96], [-0.0, 3.67, 20.52], [-1.59, 4.59, 22.07], [-0.0, 3.65, 25.07], [0.01, 5.49, 26.62], [0.04, 3.68, 28.23], [4.76, 0.93, 6.62], [-1.59, 2.76, 8.17], [4.76, 0.93, 9.73], [3.18, 0.0, 12.76], [3.18, 1.83, 14.32], [3.18, 0.0, 15.87], [3.18, 1.83, 18.96], [4.77, 0.92, 20.52], [3.18, 1.83, 22.07], [4.78, 0.92, 25.07], [-1.58, 2.74, 26.67], [4.77, 0.87, 28.23], [3.18, 3.68, 6.62], [-0.0, 0.01, 8.17], [3.18, 3.68, 9.73], [1.59, 2.75, 12.76], [1.59, 4.59, 14.32], [1.59, 2.75, 15.87], [1.59, 4.59, 18.96], [3.18, 3.67, 20.52], [1.59, 4.59, 22.07], [3.2, 3.65, 25.08], [-3.17, 5.49, 26.62], [3.16, 3.68, 28.24], [3.06, 3.48, 39.46], [-2.23, 5.32, 36.64], [0.15, 5.4, 33.41], [1.66, 4.53, 30.76], [-0.12, 5.32, 39.46], [4.12, 1.65, 36.64], [0.13, 1.73, 33.54], [1.63, 0.84, 31.1], [-0.12, 1.65, 39.46], [0.95, 3.48, 36.64], [3.34, 3.58, 33.87], [4.77, 2.73, 30.57]], "relaxed_positions_A": [[1.59, 0.93, 6.62], [1.59, 2.76, 8.17], [1.59, 0.93, 9.73], [0.0, 0.0, 12.76], [0.0, 1.83, 14.32], [0.0, 0.0, 15.87], [0.0, 1.83, 18.96], [1.59, 0.92, 20.52], [0.0, 1.83, 22.07], [1.58, 0.92, 25.15], [1.58, 2.76, 26.7], [1.59, 0.92, 28.24], [-0.0, 3.68, 6.62], [3.18, 0.01, 8.17], [-0.0, 3.68, 9.73], [4.77, 2.75, 12.76], [-1.59, 4.59, 14.32], [-1.59, 2.75, 15.87], [-1.59, 4.59, 18.96], [0.0, 3.67, 20.52], [-1.59, 4.59, 22.07], [-0.03, 3.66, 25.16], [0.01, 5.51, 26.69], [0.01, 3.69, 28.34], [4.76, 0.93, 6.62], [-1.59, 2.76, 8.17], [4.76, 0.93, 9.73], [3.18, 0.0, 12.76], [3.18, 1.83, 14.32], [3.18, 0.0, 15.87], [3.18, 1.83, 18.96], [4.77, 0.92, 20.52], [3.18, 1.83, 22.07], [4.77, 0.94, 25.15], [-1.6, 2.75, 26.74], [4.76, 0.89, 28.35], [3.18, 3.68, 6.62], [-0.0, 0.01, 8.17], [3.18, 3.68, 9.73], [1.59, 2.75, 12.76], [1.59, 4.59, 14.32], [1.59, 2.75, 15.87], [1.59, 4.59, 18.96], [3.18, 3.67, 20.52], [1.59, 4.59, 22.07], [3.18, 3.67, 25.16], [-3.2, 5.51, 26.7], [3.14, 3.69, 28.34], [2.57, 2.77, 39.77], [-2.72, 4.61, 36.94], [-0.63, 4.54, 33.85], [1.5, 4.62, 30.84], [-0.61, 4.61, 39.77], [3.64, 0.94, 36.94], [-0.7, 0.95, 33.85], [1.5, 0.92, 31.07], [-0.61, 0.94, 39.77], [0.46, 2.77, 36.94], [2.58, 2.8, 33.81], [4.72, 2.77, 30.73]], "largest_force_eV_per_A": 0.066}, "notes_on_the_results": {"warnings": ["The joined cell has rearranged, moving an atom of Pr in Pr by 2.2 Å, and another search could end elsewhere."]}, "run_times": ["structure search with the learned potential PET-MAD and D3 (60 atoms): 136 s on 16 vCPUs (Intel Xeon).", "r²SCAN+rVV10 potentials and edges of a bulk crystal in our DFT code (3 atoms): 9 s on 16 vCPUs (AMD EPYC).", "HSE06 band edges of a bulk crystal in our DFT code (3 atoms): 17 s on 16 vCPUs (AMD EPYC).", "r²SCAN+rVV10 relaxation of a slab in our DFT code (60 atoms): 1,050 s on 16 vCPUs (AMD EPYC).", "r²SCAN+rVV10 relaxation of a slab in our DFT code, 2 runs (48 to 60 atoms): 24 to 308 s each on 16 vCPUs (AMD EPYC, Intel Xeon).", "r²SCAN+rVV10 single point of a slab in our DFT code, 2 runs (12 to 60 atoms): 46 to 709 s each on 16 vCPUs (AMD EPYC, Intel Xeon).", "r²SCAN+rVV10 single point of a slab in our DFT code (48 atoms): 43 s on 16 vCPUs (AMD EPYC).", "r²SCAN+rVV10 relaxation of a slab in our DFT code (12 atoms): 144 s on 16 vCPUs (AMD EPYC)."]}